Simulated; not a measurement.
{"formula": "Fr3NbTeS3", "space_group": "R3m", "property": "effective masses", "method": {"name": "r²SCAN+rVV10 without spin–orbit coupling or phonons, as the bare bands' conductivity masses, averaged over each edge's carriers at 300 K", "program": "The DFT code and BoltzTraP2 26.3.1"}, "notes": ["A carrier's mass is the harmonic mean over directions.", "The distance to the next band is the least at one k-point, among the states within 0.1 eV of the edge.", "Spin–orbit coupling on its heavy atoms can change the masses markedly.", "Spin–orbit coupling splits a degenerate valence top, and can make the holes' density-of-states mass lighter.", "Coordinates of k are in the reciprocal axes of the conventional cell.", "The remaining notes are on the crystal's structure and ground state.", "Nearly all the compounds of Fr from which the hull is built are copies of like elements' compounds, so a missing competing phase is likelier than usual.", "The gap in r²SCAN+rVV10 is typically 20 to 30% too narrow, by our tests.", "With spin–orbit coupling a gap in r²SCAN+rVV10 is usually too narrow, so it needn't be nearer the real one than the gap without."], "caution": "Some of these results are doubtful; see the notes after them.", "structure": {"cell": {"a": 11.124, "c": 8.878}, "sites": [["Fr", "9b", 0.1402, 0.8598, 0], ["Nb", "3a", 0, 0, 0.6139], ["Te", "3a", 0, 0, 0.3116], ["S", "9b", 0.2228, 0.7772, 0.3682]], "relaxed_in": "r²SCAN+rVV10", "starting_structure": "a guess, made by putting other elements into another crystal's structure, with its cell estimated from like compounds, by learned potentials and a fit to DFT's volumes"}, "values": {"electron_mass_mₑ": 1.3, "electron_masses_by_direction_mₑ": {"in the ab plane": 1.5, "along c": 0.93}, "electron_density_of_states_mass_mₑ": 2.0, "effective_density_of_conduction_states_at_300_K_per_cm3": 7.2e+19, "conduction_bottom_at": "zone-boundary point k = (0, 1, 0.5)", "distance_to_the_next_conduction_band_eV": 0.0, "hole_mass_mₑ": 14, "hole_masses_by_direction_mₑ": {"in the ab plane": 18, "along c": 10}, "hole_density_of_states_mass_mₑ": 16, "effective_density_of_valence_states_at_300_K_per_cm3": 1.6e+21, "valence_top_at": "Γ", "distance_to_the_next_valence_band_eV": 0.0}, "ground_state": {"method": "r²SCAN+rVV10", "program": "dft", "energy_above_hull_meV_per_atom": 45, "magnetic_order": "none"}, "notes_on_the_results": {"notes": ["Two bands meet at the conduction bottom, to within 5 meV.", "Two bands meet at the valence top, to within 5 meV.", "With spin–orbit coupling the valence top is at a point near k = (0, 0, 0.28), so the holes' masses may differ from these."], "on_the_method": {"known_error": "We have no test on bands as narrow as its holes', whose masses depend strongly on the functional, and whose real carriers often hop as small polarons, while in our tests the electrons' masses of 12 semiconductors were 8% off HSE06's."}}, "run_times": {"this_property": ["r²SCAN+rVV10 single point with band energies (8 atoms, 28 k-points, bands at 29 k-points): 57 s on 4 vCPUs (Intel Xeon).", "r²SCAN+rVV10 single point with band energies, 4 runs (8 atoms, 28 k-points): from 27 s (bands at 80 k-points) to 87 s (bands at 320 k-points) on 16 vCPUs (Intel Xeon), summing to 3.5 min.", "BoltzTraP2, band interpolation and Boltzmann transport (8 atoms, 5 bands, 241 irreducible k-points): 4 s on 4 vCPUs (AMD EPYC).", "Together these used 60 vCPU-minutes."]}}